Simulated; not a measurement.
{"formula": "CsBa2Cr2H11", "space_group": "I4/mmm", "property": "magnetic ground state among collinear orders", "method": {"name": "r²SCAN", "program": "dft", "known_error": "On insulators without a U in our tests, it told rightly whether a magnet has a net moment or is an antiferromagnet in 124 of 135, missed measured ordered moments by 0.4 μB on average, and gave an order to 9 of 22 that really have none. Its competing phases and elements may have used any of our builds. Put on one zero, their energies agreed within 0.13 meV per atom in nine of ten, but about one magnetic run in fifty ended in another state."}, "notes": ["The moments are spins alone, and a site's is that within a sphere whose radius is about 0.4 of its atom's shortest bond."], "caution": "Some of these results are doubtful; see the notes after them.", "structure": {"cell": {"a": 5.934, "c": 14.252}, "sites": [["Cs", "2a", 0, 0, 0], ["Ba", "4d", 0, 0.5, 0.25], ["Cr", "4e", 0, 0, 0.3784], ["H", "2b", 0, 0, 0.5], ["H", "4e", 0, 0, 0.2565], ["H", "16m", 0.2058, 0.2058, 0.3689]], "relaxed_in": "r²SCAN", "starting_structure": "a guess, made by putting other elements into another crystal's structure, and relaxing or resizing it with learned potentials"}, "values": {"magnetic_order": "antiferromagnetic", "kind_of_order_is_decided_in_this_method": true, "net_moment_μB_per_formula_unit": 0.0, "site_moments_μB": {"Cr": [2.14, -2.14]}, "list_of_orders": [{"order": "the ground state's order (spins opposed in all of the Cr–Cr pairs at 3.51 Å, all at 5.56 Å and none at 5.93 Å)", "energy_meV_per_magnetic_atom": -39}, {"order": "spins opposed in all of the Cr–Cr pairs at 3.51 Å, half at 5.56 Å and all at 5.93 Å", "energy_meV_per_magnetic_atom": -38}, {"order": "spins opposed in all of the Cr–Cr pairs at 3.51 Å, half at 5.56 Å and half at 5.93 Å", "energy_meV_per_magnetic_atom": -38}, {"order": "spins opposed in all of the Cr–Cr pairs at 3.51 Å, none at 5.56 Å and none at 5.93 Å", "energy_meV_per_magnetic_atom": -36}, {"order": "parallel spins", "energy_meV_per_magnetic_atom": 0}]}, "ground_state": {"method": "r²SCAN", "program": "dft", "energy_above_hull_meV_per_atom": 0}, "notes_on_the_results": {"notes": ["By their coarse meshes of k-points, the list's energies can be several meV off.", "Spins are opposed in all of the Cr–Cr pairs at 3.46 Å. The spins form alternating (001) layers, 3.5 to 3.7 Å apart.", "This is the lowest state found from nine collinear starts. The list's distances and energies, per Cr, are from rougher runs with fewer k-points, on the structure relaxed from parallel spins. With the two compared states relaxed and with the full k-points, this state lies 41 meV per Cr below parallel spins. The list leaves out further states, from −3.0 up.", "Without a U, the gap in r²SCAN of a compound with moments on an open d shell can be several times too narrow."]}}